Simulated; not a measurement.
{"subject": "Diffusion of N along the coincidence interface of Ru(0001) with Ti-terminated TiN(111)", "series": ["Solutes and the host's own atoms diffusing along the coincidence interface of Ru(0001) with Ti-terminated TiN(111), in which the moving element changes", "Diffusion of N along interfaces of Ru (hcp), in which the liner or cap changes"], "method": "Plane-wave PAW r²SCAN, at a cutoff of 510 eV, with no spin–orbit coupling, zero-point energy, tunnelling or entropy. The periodic cell has 187 sites and one defect, 10.8 Å from its images. Its size is fixed, as are the atoms at its second interface, 12.9 Å away through the Ru and 9.5 Å on the other side. The perfect crystal's cell has 96 sites, and meshes that are about as dense. A learned potential proposed the defect's forms and the hops between them, some of several atoms at once, from 4.5 Å into the Ru, where heights are negative, to 1.0 Å beyond the interface. The guest wasn't tried on the sites of the TiN or inside that, where it may lie lower. An optimiser of ours then relaxed on r²SCAN's forces the forms that might be lowest, and the forms and saddles of the lowest routes, aiming at 0.03 eV/Å, on 4 k-points and with a Gaussian smearing of 0.25 eV. Those runs had no spin. Hops in which atoms pass from site to site in a ring round the cell were left out. Each relaxed hop was traced from end to end, in steps that move no atom by more than about 1 Å, so a short one may have no points but its ends and its top. No frequencies were calculated. Each energy is a single point on 25 k-points, with a search for lower electronic states, extrapolated from a smearing of 0.15 eV. There the program solves a few k-points and interpolates to the rest, and the search's trials take a coarser mesh. The other methods are such single points on r²SCAN's deciding structures, on 25 k-points, scaled to their own volume of Ru: PBEsol (480 eV, lengths × 0.9954) and RPBE (480 eV, lengths × 1.0116). Lengths, charges and moments are r²SCAN's. A route is a chain of hops that carries N on without end, at least partly along the named direction, and its migration barrier is its highest point over that defect's lowest form. Each activation energy counts from the lowest state in its own cell, so where the interface binds the mover it can have a higher one than the crystal and still carry more. An activation energy adds the cost of forming that defect from the lowest state of N in the same cell, with the host's atoms taken from or given to the perfect crystal. N was made to travel only as an interstitial.", "known_errors": "In random cases without a gap, a second search, twice as hard and on another potential, changed the easiest direction's value by 0.03 eV on average (2% of the mean value), and by over 0.1 eV in 4 of 32, and the other direction's by 0.02 eV on average (1% of the mean value), and by over 0.1 eV in 3 of 32. In tests, mostly of metals' grain boundaries, a new search in a cell of about twice the area changed the easiest direction's value by 0.15 eV on average (8% of the mean value), and by over 0.1 eV in 7 of 12, and the other direction's by 0.13 eV on average (6% of the mean value), and by over 0.1 eV in 3 of 11. One ordered boundary or interface at 0 K isn't a real one, which is more disordered and has many routes.", "lab_check": "This sort missed its lab check, of activation energies along wires' interfaces. Differences between liners or caps were off by 0.39 eV, or 128% of their measured size. Real liners and caps are often amorphous, and ours are crystals.", "clean_interface": {"method": "r²SCAN", "surface_cells_of_wire_and_partner": [16, 13], "angle_between_their_shortest_lattice_vectors_deg": 13.9, "wire_strain_percent": 0, "partner_principal_strains_percent": [0.3, 0.3], "wire_thickness_A": 12.9, "partner_thickness_A": 9.5, "wire_atoms_in_a_full_layer": 16, "wire_atoms_added_at_the_interface": 0, "wires_outer_layers": [{"atoms": 16, "spacing_from_the_partners_first_layer_A": 2.24}], "pairs_across_the_interface": {"Ru-N": {"shortest_A": 3.45}, "Ru-Ti": {"shortest_A": 2.41, "within_3.67_A": {"pairs_per_nm2": 53.3, "mean_A": 2.99}}}, "work_of_separation_J_m2": 5.19, "work_of_parting_one_layer_within_the_wire_J_m2": 4.95, "found_by": "learned potentials' searches over translations and the number of the wire's atoms, with the lowest forms relaxed in r²SCAN. The orientation and termination were chosen, and the interface was kept sharp."}, "in_the_perfect_crystal": [{"defect": "N on a site", "searched": {"PET-MAD": {"starts": 7, "forms": 3}, "r²SCAN": {"forms": 1}}, "forms": [{"form": "A", "N": {"neighbours_A": {"Ru": [1.98, 1.98, 1.98, 1.98, 2.05]}, "next_atom_beyond_those_A": 3.24, "Voronoi_volume_A3": 11.2, "from_the_nearest_Ru_site_A": 1.76, "Bader_charge_e": -1.04}, "over_the_lowest_form_eV": {"r²SCAN": 0.0}}], "lowest_form_over_the_lowest_state_of_N_here_eV": {"r²SCAN": 1.59, "PBEsol": 1.79, "RPBE": 1.47}}, {"defect": "N as an interstitial", "searched": {"PET-MAD": {"starts": 23, "forms": 2, "paths": 15}, "r²SCAN": {"forms": 2, "paths": 2, "further_tops_looked_at": 1}}, "forms": [{"form": "A", "N": {"neighbours_A": {"Ru": [2.01, 2.01, 2.01, 2.01, 2.01, 2.01]}, "next_atom_beyond_those_A": 3.35, "Voronoi_volume_A3": 8.1, "Bader_charge_e": -1.13}, "over_the_lowest_form_eV": {"r²SCAN": 0.0}}], "lowest_form_over_the_lowest_state_of_N_here_eV": {"r²SCAN": 0.0, "PBEsol": 0.0, "RPBE": 0.0}, "main_hops": [{"hop": 1, "between_forms": ["A", "A"], "atoms_that_move_A": [["N", 2.13]], "N_at_the_top": {"neighbours_A": {"Ru": [1.81, 1.82, 1.82]}, "next_atom_beyond_those_A": 2.66, "Voronoi_volume_A3": 9.3, "Bader_charge_e": -0.94}, "top_over_its_two_ends_eV": {"r²SCAN": [1.01, 1.01]}, "top_over_the_lowest_form_eV": {"r²SCAN": 1.01}}], "lowest_route_in_any_direction": {"hops_in_a_repeat": 2, "repeat_A": 4.26, "highest_hop": 1, "migration_barrier_eV": {"r²SCAN": 1.01, "PBEsol": 1.06, "RPBE": 0.88}}}], "at_the_interface": [{"defect": "N on a site", "searched": {"PET-MAD": {"starts": 28, "forms": 17}, "r²SCAN": {"forms": 2}}, "forms": [{"form": "A", "N": {"height_A": -0.02, "neighbours_A": {"Ti": [1.91, 2.09, 2.11], "Ru": [2.01, 2.04]}, "next_atom_beyond_those_A": 2.85, "Voronoi_volume_A3": 11.3, "from_the_nearest_Ru_site_A": 1.93, "Bader_charge_e": -1.42}, "over_the_lowest_form_eV": {"r²SCAN": 0.0}}], "lowest_form_over_the_lowest_state_of_N_here_eV": {"r²SCAN": 1.53, "PBEsol": 1.79, "RPBE": 1.45}}, {"defect": "N as an interstitial", "searched": {"PET-MAD": {"starts": 144, "forms": 44, "paths": 101}, "r²SCAN": {"forms": 9, "paths": 9, "further_tops_looked_at": 1}}, "forms": [{"form": "A", "N": {"height_A": -0.02, "neighbours_A": {"Ru": [1.94, 2.0, 2.04], "Ti": [2.01, 2.14, 2.16]}, "next_atom_beyond_those_A": 2.85, "Voronoi_volume_A3": 8.6, "Bader_charge_e": -1.41}, "over_the_lowest_form_eV": {"r²SCAN": 0.0}}, {"form": "B", "N": {"height_A": -0.06, "neighbours_A": {"Ru": [1.93, 1.97, 2.07], "Ti": [2.01, 2.03]}, "next_atom_beyond_those_A": 2.45, "Voronoi_volume_A3": 8.9, "Bader_charge_e": -1.38}, "over_the_lowest_form_eV": {"r²SCAN": 0.38}}, {"form": "C", "N": {"height_A": -0.08, "neighbours_A": {"Ru": [1.97, 1.99, 2.05], "Ti": [2.01, 2.16, 2.23], "N": [2.53]}, "next_atom_beyond_those_A": 3.2, "Voronoi_volume_A3": 9.2, "Bader_charge_e": -1.36}, "over_the_lowest_form_eV": {"r²SCAN": 0.51}}, {"form": "D", "N": {"height_A": -0.05, "neighbours_A": {"Ru": [1.97, 2.0, 2.05], "Ti": [2.01, 2.02, 2.2], "N": [2.5]}, "next_atom_beyond_those_A": 3.25, "Voronoi_volume_A3": 8.5, "Bader_charge_e": -1.4}, "over_the_lowest_form_eV": {"r²SCAN": 0.93}}, {"form": "E", "N": {"height_A": -0.06, "neighbours_A": {"Ru": [1.89, 1.99, 2.14], "Ti": [1.91, 2.18, 2.4]}, "next_atom_beyond_those_A": 2.74, "Voronoi_volume_A3": 9.0, "Bader_charge_e": -1.38}, "over_the_lowest_form_eV": {"r²SCAN": 1.0}}, {"form": "F", "N": {"height_A": -0.07, "neighbours_A": {"Ru": [1.87, 2.04, 2.08], "Ti": [1.91, 2.16]}, "next_atom_beyond_those_A": 2.47, "Voronoi_volume_A3": 9.0, "Bader_charge_e": -1.37}, "over_the_lowest_form_eV": {"r²SCAN": 1.2}}, {"form": "G", "N": {"height_A": -0.06, "neighbours_A": {"Ti": [1.89, 2.23, 2.24], "Ru": [1.91, 2.03, 2.09]}, "next_atom_beyond_those_A": 2.53, "Voronoi_volume_A3": 8.7, "Bader_charge_e": -1.38}, "over_the_lowest_form_eV": {"r²SCAN": 1.4}}], "lowest_form_over_the_lowest_state_of_N_here_eV": {"r²SCAN": 0.0, "PBEsol": 0.0, "RPBE": 0.0}, "main_hops": [{"hop": 1, "between_forms": ["C", "E"], "atoms_that_move_A": [["N", 2.29]], "N_at_the_top": {"height_A": -0.04, "neighbours_A": {"Ru": [1.87, 2.01], "Ti": [1.9, 2.08]}, "next_atom_beyond_those_A": 2.54, "Voronoi_volume_A3": 9.6, "Bader_charge_e": -1.36}, "top_over_its_two_ends_eV": {"r²SCAN": [1.17, 0.68]}, "top_over_the_lowest_form_eV": {"r²SCAN": 1.68}}, {"hop": 2, "between_forms": ["F", "D"], "atoms_that_move_A": [["N", 1.52]], "N_at_the_top": {"height_A": 0.01, "neighbours_A": {"Ru": [1.86, 2.05], "Ti": [1.91, 2.04]}, "next_atom_beyond_those_A": 2.49, "Voronoi_volume_A3": 9.3, "Bader_charge_e": -1.36}, "top_over_its_two_ends_eV": {"r²SCAN": [0.64, 0.9]}, "top_over_the_lowest_form_eV": {"r²SCAN": 1.83}}, {"hop": 3, "between_forms": ["G", "F"], "atoms_that_move_A": [["N", 1.34]], "N_at_the_top": {"height_A": 0.05, "neighbours_A": {"Ru": [1.89, 2.01], "Ti": [1.92, 2.04]}, "next_atom_beyond_those_A": 2.27, "Voronoi_volume_A3": 9.3, "Bader_charge_e": -1.37}, "top_over_its_two_ends_eV": {"r²SCAN": [0.48, 0.68]}, "top_over_the_lowest_form_eV": {"r²SCAN": 1.88}}, {"hop": 4, "between_forms": ["A", "B"], "atoms_that_move_A": [["N", 2.78]], "N_at_the_top": {"height_A": 0.02, "neighbours_A": {"Ti": [1.84], "Ru": [1.85]}, "next_atom_beyond_those_A": 2.08, "Voronoi_volume_A3": 9.4, "Bader_charge_e": -1.37}, "top_over_its_two_ends_eV": {"r²SCAN": [2.56, 2.18]}, "top_over_the_lowest_form_eV": {"r²SCAN": 2.56}}], "lowest_route_along_[2-1-10]": {"hops_in_a_repeat": 10, "repeat_A": {"[2-1-10]": 5.41, "[01-10]": 9.37}, "highest_hop": 4, "migration_barrier_eV": {"r²SCAN": 2.56, "PBEsol": 2.53, "RPBE": 2.3}}, "lowest_route_along_[01-10]": {"hops_in_a_repeat": 10, "repeat_A": {"[2-1-10]": 5.41, "[01-10]": 9.37}, "highest_hop": 4, "migration_barrier_eV": {"r²SCAN": 2.56, "PBEsol": 2.53, "RPBE": 2.3}}}], "result": {"in the perfect crystal": {"carried_in_r²SCAN_by": "N as an interstitial", "activation_energy_eV": {"r²SCAN": 1.01, "PBEsol": 1.06, "RPBE": 0.88}}, "along [2-1-10]": {"carried_in_r²SCAN_by": "N as an interstitial", "activation_energy_eV": {"r²SCAN": 2.56, "PBEsol": 2.53, "RPBE": 2.3}}, "along [01-10]": {"carried_in_r²SCAN_by": "N as an interstitial", "activation_energy_eV": {"r²SCAN": 2.56, "PBEsol": 2.53, "RPBE": 2.3}}, "segregation_energy_eV_negative_if_bound": {"r²SCAN": -3.03, "PBEsol": -2.97, "RPBE": -2.78}, "easiest_top_over_the_lowest_state_in_the_perfect_crystal_eV": {"r²SCAN": -0.47, "PBEsol": -0.45, "RPBE": -0.48}, "easiest_direction_less_the_perfect_crystal_eV": {"r²SCAN": 1.56, "PBEsol": 1.46, "RPBE": 1.42}, "agreement": "The methods agree on the sign. In r²SCAN, PBEsol and RPBE the activation energy is higher along the interface. They span 0.14 eV, or 9% of the largest.", "with_the_segregation_energy_counted": {"about": "That difference plus the segregation energy is the change in the activation energy of the flux of N, while it's dilute and in equilibrium with the perfect crystal. A strongly bound one soon fills its sites, and then gains less.", "easiest_direction_less_the_perfect_crystal_eV": {"r²SCAN": -1.47, "PBEsol": -1.51, "RPBE": -1.35}, "agreement": "The methods agree on the sign. In r²SCAN, PBEsol and RPBE that flux has a lower activation energy along the interface. They span 0.16 eV, or 11% of the largest."}, "log10_rates": {"about": "The common logarithm of (kT/h) exp(−E/kT), per second, with that activation energy as E. The prefactor is assumed, and entropies and correlation are left out, so it may be off by a few powers of ten.", "at_100_C": {"easiest direction": {"r²SCAN": -21.7, "PBEsol": -21.3, "RPBE": -18.2, "spread": 3.5}, "perfect crystal": {"r²SCAN": -0.8, "PBEsol": -1.4, "RPBE": 1.0, "spread": 2.4}}, "at_400_C": {"easiest direction": {"r²SCAN": -6.0, "PBEsol": -5.8, "RPBE": -4.1, "spread": 1.9}, "perfect crystal": {"r²SCAN": 5.6, "PBEsol": 5.2, "RPBE": 6.6, "spread": 1.4}}}}, "structures": {"of": "N as an interstitial, at the interface, relaxed in r²SCAN", "cell_A": [[10.8172, 0.0, 0.0], [-5.4086, 9.368, 0.0], [5.4086, -3.1227, 22.3658]], "interface_at_z_A": 11.18, "symbols": "Ru Ru Ru Ru Ru Ru Ru Ru Ru Ru Ru Ru Ru Ru Ru Ru N N N N N N N N N N N N N Ti Ti Ti Ti Ti Ti Ti Ti Ti Ti Ti Ti Ti Ru Ru Ru Ru Ru Ru Ru Ru Ru Ru Ru Ru Ru Ru Ru Ru Ru Ru Ru Ru Ru Ru Ru Ru Ru Ru Ru Ru Ru Ru Ru Ru Ru Ru Ru Ru Ru Ru Ru Ru Ru Ru Ru Ru Ru Ru Ru Ru Ru Ru Ru Ru Ru Ru Ru Ru Ru Ru Ru Ru Ru Ru Ru Ru Ru Ru Ru Ru Ru Ru Ru Ru Ru Ru Ru Ru Ru Ru Ru Ru Ti Ti Ti Ti Ti Ti Ti Ti Ti Ti Ti Ti Ti N N N N N N N N N N N N N Ti Ti Ti Ti Ti Ti Ti Ti Ti Ti Ti Ti Ti N N N N N N N N N N N N N Ti Ti Ti Ti Ti Ti Ti Ti Ti Ti Ti Ti Ti N", "lowest_form_A": [[1.18, 5.91, 21.86], [5.34, -1.08, 21.86], [3.97, 1.2, 21.75], [2.53, 3.52, 21.76], [3.86, 5.81, 21.76], [8.02, -1.2, 21.86], [6.76, 1.18, 21.76], [5.32, 3.51, 21.74], [6.6, 5.89, 21.74], [10.68, -1.15, 21.75], [9.41, 1.17, 21.76], [8.02, 3.59, 21.74], [9.32, 6.0, 21.76], [13.42, -1.06, 21.76], [12.06, 1.21, 21.77], [10.7, 3.58, 21.75], [9.99, 3.34, 18.35], [12.06, 1.21, 18.32], [2.09, 4.08, 18.36], [14.12, -0.96, 18.36], [4.12, 1.94, 18.35], [5.0, 4.84, 18.37], [0.02, 6.22, 18.4], [6.19, -0.24, 18.4], [7.04, 2.65, 18.37], [7.91, 5.51, 18.37], [8.33, -2.35, 18.4], [9.15, 0.51, 18.36], [11.24, -1.65, 18.35], [8.7, 2.21, 19.55], [10.82, 0.04, 19.5], [11.66, 2.86, 19.5], [12.87, -2.19, 19.55], [2.87, 0.72, 19.5], [3.78, 3.61, 19.55], [9.57, 5.0, 19.54], [4.91, -1.5, 19.53], [5.77, 1.47, 19.54], [6.65, 4.33, 19.54], [1.76, 5.74, 19.53], [7.88, -0.61, 19.53], [4.61, 6.52, 19.54], [10.67, 0.45, 1.58], [9.34, 2.79, 1.55], [8.0, 5.11, 1.52], [6.62, 7.46, 1.55], [2.57, 0.4, 1.58], [1.25, 2.79, 1.58], [-0.1, 5.11, 1.53], [-1.48, 7.43, 1.53], [5.26, 0.41, 1.53], [3.94, 2.77, 1.55], [2.6, 5.14, 1.53], [1.23, 7.46, 1.51], [7.96, 0.44, 1.53], [6.62, 2.77, 1.52], [5.28, 5.13, 1.52], [3.92, 7.49, 1.53], [9.3, -0.34, 3.65], [7.97, 2.0, 3.64], [6.62, 4.34, 3.63], [5.26, 6.68, 3.64], [1.2, -0.35, 3.67], [-0.15, 2.01, 3.67], [-1.48, 4.35, 3.64], [-2.85, 6.67, 3.64], [3.92, -0.36, 3.65], [2.58, 2.0, 3.66], [1.23, 4.36, 3.65], [-0.13, 6.68, 3.64], [6.62, -0.35, 3.63], [5.27, 1.99, 3.64], [3.92, 4.34, 3.64], [2.56, 6.69, 3.64], [7.95, 0.46, 5.8], [6.61, 2.8, 5.79], [5.26, 5.12, 5.81], [3.9, 7.47, 5.8], [10.64, 0.45, 5.8], [9.3, 2.8, 5.81], [7.95, 5.13, 5.81], [6.59, 7.45, 5.8], [2.54, 0.43, 5.79], [1.2, 2.8, 5.78], [-0.16, 5.14, 5.82], [-1.52, 7.46, 5.78], [5.25, 0.44, 5.8], [3.92, 2.78, 5.8], [2.56, 5.13, 5.82], [1.2, 7.46, 5.8], [9.27, -0.32, 7.93], [7.96, 2.03, 7.94], [6.6, 4.35, 7.94], [5.22, 6.68, 7.92], [11.96, -0.34, 7.88], [10.65, 2.03, 7.87], [9.3, 4.38, 7.93], [7.92, 6.7, 7.92], [3.86, -0.36, 7.9], [2.55, 1.99, 7.86], [1.2, 4.36, 7.9], [-0.17, 6.7, 7.94], [6.59, -0.33, 7.88], [5.26, 2.01, 7.92], [3.9, 4.33, 7.92], [2.53, 6.68, 7.94], [7.97, 0.51, 10.06], [6.61, 2.82, 10.08], [5.22, 5.09, 10.09], [3.85, 7.51, 10.07], [10.59, 0.52, 9.99], [9.37, 2.86, 10.07], [7.91, 5.18, 10.09], [6.48, 7.5, 10.08], [2.46, 0.41, 9.97], [1.23, 2.79, 9.94], [-0.1, 5.16, 10.06], [-1.58, 7.47, 10.07], [5.1, 0.46, 9.99], [3.89, 2.7, 10.05], [2.53, 5.11, 10.07], [1.17, 7.41, 10.07], [7.55, 7.19, 12.29], [9.53, 5.05, 12.28], [5.05, -1.43, 12.32], [0.76, 2.91, 12.3], [1.66, 5.78, 12.34], [7.95, -0.78, 12.41], [3.02, 0.78, 12.31], [3.78, 3.66, 12.3], [4.62, 6.45, 12.29], [10.87, -0.11, 12.31], [5.89, 1.46, 12.3], [6.68, 4.32, 12.3], [8.74, 2.13, 12.31], [-1.62, 6.72, 13.49], [0.41, 4.57, 13.48], [1.27, 7.44, 13.53], [2.49, 2.44, 13.43], [3.33, 5.31, 13.49], [9.62, -1.23, 13.51], [4.62, 0.25, 13.48], [5.42, 3.14, 13.47], [6.28, 6.01, 13.47], [12.55, -0.48, 13.44], [7.5, 0.94, 13.52], [8.32, 3.82, 13.47], [10.41, 1.64, 13.44], [7.93, 5.52, 14.68], [9.99, 3.36, 14.67], [0.02, 6.23, 14.69], [12.09, 1.2, 14.64], [2.09, 4.08, 14.67], [2.94, 6.96, 14.71], [3.35, -0.96, 14.67], [4.17, 1.94, 14.68], [5.01, 4.82, 14.68], [11.26, -1.68, 14.68], [6.25, -0.24, 14.72], [7.07, 2.64, 14.69], [9.18, 0.48, 14.69], [9.58, 5.04, 15.92], [11.65, 2.88, 15.9], [1.67, 5.77, 15.94], [2.92, 0.73, 15.9], [3.75, 3.62, 15.91], [4.6, 6.49, 15.93], [5.0, -1.44, 15.94], [5.82, 1.45, 15.93], [6.66, 4.33, 15.92], [12.92, -2.16, 15.92], [7.91, -0.72, 15.95], [8.74, 2.16, 15.91], [10.84, 0.0, 15.91], [8.32, 3.83, 17.16], [10.4, 1.68, 17.15], [0.42, 4.57, 17.17], [12.49, -0.47, 17.15], [2.49, 2.42, 17.15], [3.33, 5.3, 17.16], [9.16, 6.72, 17.16], [4.57, 0.24, 17.17], [5.39, 3.13, 17.16], [6.26, 6.02, 17.16], [6.66, -1.92, 17.2], [7.48, 0.97, 17.17], [9.57, -1.19, 17.17], [6.45, -0.29, 11.16]], "top_of_the_easiest_route_A": [[1.18, 5.91, 21.86], [5.34, -1.08, 21.86], [3.97, 1.2, 21.75], [2.53, 3.52, 21.76], [3.86, 5.81, 21.76], [8.02, -1.2, 21.86], [6.76, 1.18, 21.76], [5.32, 3.51, 21.74], [6.6, 5.89, 21.74], [10.68, -1.15, 21.75], [9.41, 1.17, 21.76], [8.02, 3.59, 21.74], [9.32, 6.0, 21.76], [13.42, -1.06, 21.76], [12.06, 1.21, 21.77], [10.7, 3.58, 21.75], [9.99, 3.34, 18.35], [12.06, 1.21, 18.32], [2.09, 4.08, 18.36], [14.12, -0.96, 18.36], [4.12, 1.94, 18.35], [5.0, 4.84, 18.37], [0.02, 6.22, 18.4], [6.19, -0.24, 18.4], [7.04, 2.65, 18.37], [7.91, 5.51, 18.37], [8.33, -2.35, 18.4], [9.15, 0.51, 18.36], [11.24, -1.65, 18.35], [8.7, 2.21, 19.55], [10.82, 0.04, 19.5], [11.66, 2.86, 19.5], [12.87, -2.19, 19.55], [2.87, 0.72, 19.5], [3.78, 3.61, 19.55], [9.57, 5.0, 19.54], [4.91, -1.5, 19.53], [5.77, 1.47, 19.54], [6.65, 4.33, 19.54], [1.76, 5.74, 19.53], [7.88, -0.61, 19.53], [4.61, 6.52, 19.54], [10.68, 0.49, 1.58], [9.36, 2.82, 1.54], [8.01, 5.15, 1.52], [6.63, 7.49, 1.54], [2.58, 0.44, 1.58], [1.26, 2.83, 1.58], [-0.09, 5.15, 1.53], [-1.46, 7.47, 1.53], [5.27, 0.45, 1.52], [3.94, 2.81, 1.54], [2.6, 5.18, 1.52], [1.24, 7.5, 1.5], [7.97, 0.48, 1.52], [6.64, 2.81, 1.51], [5.29, 5.17, 1.51], [3.93, 7.53, 1.52], [9.33, -0.27, 3.64], [7.99, 2.07, 3.62], [6.64, 4.42, 3.62], [5.28, 6.75, 3.63], [1.22, -0.28, 3.66], [-0.12, 2.08, 3.66], [-1.46, 4.42, 3.64], [-2.83, 6.74, 3.64], [3.94, -0.3, 3.64], [2.59, 2.07, 3.66], [1.24, 4.43, 3.64], [-0.11, 6.75, 3.63], [6.64, -0.28, 3.63], [5.3, 2.07, 3.63], [3.94, 4.42, 3.63], [2.58, 6.76, 3.64], [8.0, 0.56, 5.79], [6.67, 2.91, 5.77], [5.29, 5.23, 5.8], [3.93, 7.57, 5.81], [10.68, 0.55, 5.79], [9.34, 2.91, 5.8], [7.99, 5.24, 5.81], [6.62, 7.56, 5.8], [2.56, 0.54, 5.77], [1.23, 2.91, 5.78], [-0.13, 5.25, 5.81], [-1.49, 7.56, 5.8], [5.29, 0.55, 5.78], [3.93, 2.9, 5.75], [2.59, 5.25, 5.8], [1.22, 7.56, 5.79], [9.34, -0.19, 7.92], [8.01, 2.16, 7.92], [6.65, 4.49, 7.94], [5.27, 6.8, 7.93], [12.02, -0.22, 7.88], [10.7, 2.18, 7.89], [9.34, 4.51, 7.94], [7.97, 6.84, 7.94], [3.89, -0.21, 7.85], [2.59, 2.14, 7.85], [1.23, 4.51, 7.9], [-0.16, 6.85, 7.94], [6.68, -0.2, 7.85], [5.31, 2.23, 7.79], [3.94, 4.47, 7.89], [2.56, 6.84, 7.95], [7.99, 0.59, 10.1], [6.67, 2.93, 10.07], [5.27, 5.22, 10.09], [3.88, 7.67, 10.07], [10.67, 0.66, 9.98], [9.41, 3.01, 10.07], [7.98, 5.33, 10.09], [6.54, 7.64, 10.07], [2.44, 0.64, 9.98], [1.3, 3.0, 9.96], [-0.08, 5.33, 10.09], [-1.55, 7.67, 10.09], [5.38, 0.7, 9.75], [3.96, 2.86, 9.98], [2.61, 5.29, 10.04], [1.22, 7.66, 10.09], [7.51, 7.09, 12.32], [9.53, 4.96, 12.3], [5.02, -1.61, 12.54], [0.76, 2.79, 12.3], [1.62, 5.71, 12.33], [7.92, -0.81, 12.36], [3.05, 0.6, 12.31], [3.73, 3.58, 12.29], [4.59, 6.4, 12.28], [10.85, -0.16, 12.3], [5.84, 1.32, 12.28], [6.65, 4.24, 12.29], [8.7, 2.07, 12.28], [-1.69, 6.6, 13.55], [0.4, 4.48, 13.47], [1.29, 7.38, 13.56], [2.49, 2.33, 13.41], [3.31, 5.25, 13.48], [9.57, -1.27, 13.49], [4.6, 0.17, 13.64], [5.39, 3.06, 13.45], [6.24, 5.95, 13.47], [12.53, -0.55, 13.45], [7.47, 0.88, 13.5], [8.29, 3.76, 13.47], [10.38, 1.57, 13.45], [7.9, 5.45, 14.69], [9.98, 3.29, 14.67], [0.02, 6.15, 14.74], [12.07, 1.14, 14.64], [2.08, 4.02, 14.66], [2.92, 6.91, 14.7], [3.31, -1.03, 14.73], [4.16, 1.89, 14.69], [4.98, 4.77, 14.67], [11.23, -1.73, 14.68], [6.25, -0.29, 14.74], [7.05, 2.58, 14.67], [9.15, 0.44, 14.67], [9.56, 4.99, 15.94], [11.64, 2.85, 15.9], [1.67, 5.72, 15.95], [2.9, 0.7, 15.91], [3.74, 3.58, 15.91], [4.59, 6.46, 15.93], [4.99, -1.49, 15.97], [5.81, 1.42, 15.94], [6.64, 4.28, 15.92], [12.89, -2.2, 15.93], [7.91, -0.75, 15.95], [8.72, 2.13, 15.92], [10.82, -0.03, 15.9], [8.32, 3.81, 17.16], [10.39, 1.66, 17.15], [0.42, 4.54, 17.17], [12.48, -0.49, 17.16], [2.48, 2.4, 17.16], [3.33, 5.28, 17.16], [9.15, 6.7, 17.18], [4.56, 0.23, 17.18], [5.39, 3.12, 17.16], [6.25, 6.0, 17.16], [6.65, -1.93, 17.22], [7.48, 0.96, 17.17], [9.56, -1.2, 17.17], [4.98, -0.35, 11.2]]}, "run_times": ["search for forms and paths on the learned potential PET-MAD, 13 runs (96 to 188 atoms): 1 to 438 s each on 8 vCPUs (AMD EPYC, AMD EPYC 9755, Intel Xeon).", "search for forms and paths on the learned potential PET-MAD, 2 runs (187 to 188 atoms): 32 to 1,964 s each on 16 vCPUs (AMD EPYC, AMD EPYC 9755).", "r²SCAN relaxations of forms, paths and saddles in the DFT code, 19 runs (187 to 188 atoms): 298 to 7,027 s each on 16 vCPUs (AMD EPYC, Intel Xeon).", "force constants on the learned potential PET-MAD, from which DFT's optimiser starts (187 atoms): 82 s on 8 vCPUs (AMD EPYC 9755).", "r²SCAN relaxations of forms, paths and saddles in the DFT code (187 atoms): 18 s on one H100.", "r²SCAN single point, with a search for lower electronic states, in the DFT code, 12 runs (187 to 188 atoms): 74 to 101 s each on one H100.", "PBEsol stresses of the perfect crystal, for its lattice, in the DFT code (2 atoms): 13 s on 16 vCPUs (AMD EPYC).", "PBEsol single point, with a search for lower electronic states, in the DFT code, 3 runs (187 to 188 atoms): 41 to 47 s each on one H100.", "RPBE stresses of the perfect crystal, for its lattice, in the DFT code (2 atoms): 13 s on 16 vCPUs (AMD EPYC).", "RPBE single point, with a search for lower electronic states, in the DFT code, 3 runs (187 to 188 atoms): 41 to 46 s each on one H100.", "r²SCAN single point, with a search for lower electronic states, in the DFT code (187 atoms): 119 s on one H200.", "PBEsol single point, with a search for lower electronic states, in the DFT code (187 atoms): 71 s on one H200.", "RPBE single point, with a search for lower electronic states, in the DFT code (187 atoms): 74 s on one H200.", "r²SCAN relaxations of forms, paths and saddles in the DFT code, 5 runs (96 to 97 atoms): 153 to 1,008 s each on 8 vCPUs (AMD EPYC).", "r²SCAN single point, with a search for lower electronic states, in the DFT code, 4 runs (96 to 97 atoms): 584 to 807 s each on 8 vCPUs (AMD EPYC).", "PBEsol single point, with a search for lower electronic states, in the DFT code, 4 runs (96 to 97 atoms): 351 to 420 s each on 8 vCPUs (AMD EPYC).", "RPBE single point, with a search for lower electronic states, in the DFT code, 4 runs (96 to 97 atoms): 338 to 365 s each on 8 vCPUs (AMD EPYC)."]}